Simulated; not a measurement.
{"material": "Pn-3m SiC₂N₄(100) on C2/m HgCdO₂(100)", "family": "junctions of semiconductors and insulators", "design": {"substrate": "HgCdO2", "film": "SiC2N4", "fit": 1}, "method": "One abrupt interface between two stoichiometric slabs in vacuum, at 0 K, with the film strained to the substrate. Indices are on the axes of each space group's standard setting. Each crystal was relaxed beforehand in r²SCAN+rVV10 in VASP. The learned potential PET-MAD ranked its faces and endings, and with D3 chose the arrangement, and but for magnetic metals and some other magnets set the film's thinning and inner displacements and each slab's far face, which DFT holds as they are. r²SCAN+rVV10 in our DFT code (PAW, 480 eV, dipole correction) relaxed up to 6 Å on each side of the interface, and the same atoms of each slab alone, for up to three pairs of endings. The values are those of the pair with the highest work of separation less the cost of its two cuts, which is the potential's less what the bare slabs gain in DFT. Band edges are those of the unstrained bulk crystals in HSE06, plus any spin–orbit shift from r²SCAN in VASP, lined up by the atoms' potentials in each slab's middle, and followed to the interface along any field there.", "check_against_measurements": {"summary": "The valence offsets were compared with published measurements on 103 pairs, whatever face was measured, and the conduction offsets on 40, many of them derived from measured gaps. They were 0.91 and 0.93 eV off (root mean square). Half of the valence offsets were within 0.38 eV, but 19 missed by over 1 eV, and the worst by 3.9 eV. Sorted afterwards, those with a face that is said to be made neutral by a partly filled plane, or with a warning of a field, did no better than predicting no change, and those with a gap of over 6 eV were about 1.2 eV off. The work and the dipole are unchecked. About a fifth of the library was added after this comparison: most of its magnets, ordered alloys and semimetals, every crystal of over 24 atoms, and those with Pr, Nd or a noble gas.", "properties": {"valence offset": {"bar": "missed, with a mean error in a change of 0.92 eV, against a bar of 0.35 and 1.76 for predicting no change", "least_change_taken_as_resolved": "0.95 eV"}, "conduction offset": {"bar": "missed, with a mean error in a change of 0.70 eV, against a bar of 0.35 and 1.42 for predicting no change", "least_change_taken_as_resolved": "0.95 eV"}}}, "known_limit": "Our DFT code often warns that a k-mesh, which is shifted off Γ, lacks the crystal's symmetry. For 107 bulk crystals with that warning, the HSE06 gaps were within 0.1 eV of VASP's. Its effect on the slabs is untested.", "warnings": ["Nothing tests how far the two crystals would react in time, or whether this interface could be grown. Other faces, endings or oxygen contents can give very different values."], "caution": "Some of these results are doubtful; see the notes after them.", "substrate": {"formula": "HgCdO2", "space_group": "C2/m", "lattice_lengths_A": [6.019, 3.463, 6.466], "face": "(100)", "cells_in_the_ending": 1, "outer_planes_before_relaxing": "O, HgCd at 0.7 Å, O at 1.4 Å, O at 2.9 Å", "on_the_relaxed_bare_face": "each element's outermost atom lies at a depth of 0.0 Å for O, 0.5 Å for Hg and 0.6 Å for Cd", "hse06_gap_eV": 1.85, "r2scan_rvv10_gap_without_spin_orbit_coupling_eV": 0.79, "spin_orbit_coupling_included": true, "bare_ionisation_energy_eV": 6.46, "bare_electron_affinity_eV": 4.61}, "film": {"formula": "SiC2N4", "space_group": "Pn-3m", "lattice_lengths_A": [6.639, 6.639, 6.639], "face": "(100)", "cells_in_the_ending": 1, "outer_planes_before_relaxing": "N, C at 0.7 Å, N at 1.4 Å, Si at 2.4 Å (the cut goes through a plane of N₂, and leaves it partly filled, with N)", "on_the_relaxed_bare_face": "each element's outermost atom lies at a depth of 0.0 Å for N, 0.1 Å for C and 1.0 Å for Si", "note": "The lattice lengths are the unstrained crystal's, and the bare levels the strained film's.", "hse06_gap_eV": 5.56, "r2scan_rvv10_gap_without_spin_orbit_coupling_eV": 4.79, "spin_orbit_coupling_included": false, "bare_ionisation_energy_eV": 8.54, "bare_electron_affinity_eV": 2.98}, "fit": "1 cell of SiC₂N₄(100) on 2 of HgCdO₂(100), with [001] along [001], in 44.8 Å² and 106 atoms; the film is strained by +4.3% and −2.6% in the plane and −1.8% along its normal", "values": {"valence_offset_eV": -0.19, "conduction_offset_eV": 3.52, "work_of_separation_J_per_m2": 1.46, "shortest_distance_across_A": 1.66, "interface_dipole_eV": 1.89, "alignment": "straddling (type I), with the lower conduction edge in HgCdO₂ and the higher valence edge in HgCdO₂"}, "standard_errors": {}, "definitions": {"valence_offset_eV": "The film's valence edge less the substrate's.", "conduction_offset_eV": "The film's conduction edge less the substrate's.", "work_of_separation_J_per_m2": "The energy to part the interface into two relaxed slabs, with the film still strained.", "shortest_distance_across_A": "The shortest distance between an atom of the substrate and one of the film.", "interface_dipole_eV": "How far joining raises the film's levels against the substrate's, from where a common vacuum level puts them."}, "search": ["the learned potential PET-MAD, with D3's dispersion, relaxed 32 placings, and has a work of separation of 1.47 J/m² for this one", "HgCdO₂ ends, before relaxing and in one cell of its face, in O, HgCd at 0.7 Å, O at 1.4 Å, O at 2.9 Å", "SiC₂N₄ ends, before relaxing and in one cell of its face, in N, C at 0.7 Å, N at 1.4 Å, Si at 2.4 Å (the cut goes through a plane of N₂, and leaves it partly filled, with N)"], "other_endings": [], "bonding": "shortest distance across 1.66 Å (Si–O, the film's atom first); contacts within 1.17 times their covalent radii and 0.7 Å of both atoms' shortest: Si–O 2.2 per nm² at 1.66 Å", "structure": {"cell_A": [[0.0, 6.466, 0.0], [-6.927, 0.0, 0.0], [0.0, 0.0, 53.76]], "symbols": "O Hg Cd O O Hg Cd O O Hg Cd O O Hg Cd O O Hg Cd O O Hg Cd O O Hg Cd O O Hg Cd O O Hg Cd O O Hg Cd O O Hg Cd O O Hg Cd O O Hg Cd O O Hg Cd O O Hg Cd O O Hg Cd O N C N Si N N C C N N Si N N C C N N Si N N C C N N Si N N C C N N Si N N C C N N Si N C N", "substrate_atoms": 64, "positions_from_the_learned_potential_A": [[-1.73, 3.6, 6.72], [-1.73, 5.49, 7.25], [-3.46, 2.37, 7.36], [-1.73, 0.92, 7.8], [-3.46, 2.71, 9.6], [-3.46, 4.57, 10.21], [-1.73, 1.33, 10.14], [-3.46, 6.44, 10.81], [-1.73, 1.89, 12.38], [-1.73, 3.76, 13.06], [-3.46, 0.53, 13.06], [-1.73, 5.63, 13.75], [-3.46, 1.14, 15.29], [-3.46, 3.01, 15.98], [-1.73, 6.24, 15.98], [-3.46, 4.88, 16.66], [-1.73, 0.39, 18.2], [-1.73, 2.26, 18.89], [-3.46, 5.49, 18.89], [-1.73, 4.12, 19.57], [-3.46, 6.1, 21.12], [-3.46, 1.5, 21.8], [-1.73, 4.74, 21.8], [-3.46, 3.37, 22.49], [-1.71, 5.32, 24.02], [-1.71, 0.69, 24.7], [-3.45, 3.95, 24.69], [-1.71, 2.54, 25.37], [-3.36, 4.56, 26.88], [-3.47, 6.43, 27.55], [-1.82, 3.05, 27.6], [-3.55, 1.82, 28.18], [-5.19, 3.6, 6.72], [-5.19, 5.49, 7.25], [-0.0, 2.37, 7.36], [-5.2, 0.92, 7.8], [-6.93, 2.71, 9.6], [-6.93, 4.57, 10.21], [-5.2, 1.33, 10.14], [-0.0, 6.44, 10.81], [-5.19, 1.89, 12.38], [-5.19, 3.76, 13.06], [0.0, 0.53, 13.06], [-5.19, 5.63, 13.75], [0.0, 1.14, 15.29], [0.0, 3.01, 15.98], [-5.19, 6.24, 15.98], [0.0, 4.88, 16.66], [-5.19, 0.39, 18.2], [-5.19, 2.26, 18.89], [0.0, 5.49, 18.89], [-5.19, 4.12, 19.57], [0.0, 6.1, 21.12], [0.0, 1.5, 21.8], [-5.19, 4.74, 21.8], [0.0, 3.37, 22.49], [-5.21, 5.33, 24.07], [-5.21, 0.73, 24.71], [-0.02, 3.95, 24.72], [-5.23, 2.59, 25.36], [-0.08, 4.39, 27.06], [-0.01, 6.18, 27.94], [-5.11, 3.23, 27.52], [-0.04, 1.66, 28.64], [-6.31, 6.43, 47.04], [-0.42, 6.4, 46.49], [-1.56, 0.0, 45.88], [-2.71, 5.98, 44.91], [-4.02, 0.48, 44.61], [-2.86, 4.52, 44.1], [-5.13, 0.63, 44.16], [-2.02, 3.66, 43.83], [-6.23, 0.81, 43.71], [-1.26, 2.78, 43.55], [-0.2, 1.78, 42.66], [-1.15, 0.78, 41.73], [-6.13, 2.71, 41.73], [-1.91, 0.13, 41.07], [-5.37, 3.37, 41.07], [-2.67, 5.94, 40.4], [-4.61, 4.02, 40.4], [-3.64, 4.98, 39.44], [-4.61, 5.95, 38.47], [-2.67, 4.02, 38.47], [-5.37, 0.13, 37.81], [-1.91, 3.37, 37.8], [-6.13, 0.79, 37.14], [-1.15, 2.71, 37.14], [-0.18, 1.75, 36.18], [-1.15, 0.78, 35.21], [-6.13, 2.71, 35.21], [-1.91, 0.13, 34.55], [-5.37, 3.37, 34.55], [-2.67, 5.94, 33.88], [-4.61, 4.02, 33.88], [-3.78, 5.13, 32.94], [-4.89, 6.26, 32.31], [-2.94, 4.33, 31.72], [-5.83, 0.24, 31.74], [-2.28, 3.55, 31.1], [-6.84, 0.66, 31.19], [-1.66, 2.76, 30.4], [-0.11, 2.06, 30.25], [-5.85, 3.18, 30.74], [-5.5, 4.13, 30.0], [-5.12, 5.02, 29.28]], "relaxed_positions_A": [[-1.73, 3.6, 6.72], [-1.73, 5.49, 7.25], [-3.46, 2.37, 7.36], [-1.73, 0.92, 7.8], [-3.46, 2.71, 9.6], [-3.46, 4.57, 10.21], [-1.73, 1.33, 10.14], [-3.46, 6.44, 10.81], [-1.73, 1.89, 12.38], [-1.73, 3.76, 13.06], [-3.46, 0.53, 13.06], [-1.73, 5.63, 13.75], [-3.46, 1.14, 15.29], [-3.46, 3.01, 15.98], [-1.73, 6.24, 15.98], [-3.46, 4.88, 16.66], [-1.73, 0.39, 18.2], [-1.73, 2.26, 18.89], [-3.46, 5.49, 18.89], [-1.73, 4.12, 19.57], [-3.46, 6.1, 21.12], [-3.46, 1.5, 21.8], [-1.73, 4.74, 21.8], [-3.46, 3.37, 22.49], [-1.71, 5.33, 24.02], [-1.7, 0.71, 24.71], [-3.44, 3.97, 24.68], [-1.7, 2.56, 25.37], [-3.36, 4.6, 26.85], [-3.45, 6.48, 27.51], [-1.81, 3.11, 27.57], [-3.53, 1.89, 28.12], [-5.19, 3.6, 6.72], [-5.19, 5.49, 7.25], [-0.0, 2.37, 7.36], [-5.2, 0.92, 7.8], [-6.93, 2.71, 9.6], [-6.93, 4.57, 10.21], [-5.2, 1.33, 10.14], [-0.0, 6.44, 10.81], [-5.19, 1.89, 12.38], [-5.19, 3.76, 13.06], [0.0, 0.53, 13.06], [-5.19, 5.63, 13.75], [0.0, 1.14, 15.29], [0.0, 3.01, 15.98], [-5.19, 6.24, 15.98], [0.0, 4.88, 16.66], [-5.19, 0.39, 18.2], [-5.19, 2.26, 18.89], [0.0, 5.49, 18.89], [-5.19, 4.12, 19.57], [0.0, 6.1, 21.12], [0.0, 1.5, 21.8], [-5.19, 4.74, 21.8], [0.0, 3.37, 22.49], [-5.21, 5.34, 24.05], [-5.22, 0.74, 24.71], [-0.01, 3.98, 24.71], [-5.22, 2.61, 25.34], [-0.09, 4.46, 27.04], [0.01, 6.26, 27.91], [-5.11, 3.28, 27.5], [0.03, 1.74, 28.6], [-6.29, 6.38, 46.96], [-0.4, 6.35, 46.41], [-1.54, -0.05, 45.8], [-2.69, 5.93, 44.83], [-4.0, 0.43, 44.53], [-2.85, 4.47, 44.02], [-5.11, 0.58, 44.08], [-2.0, 3.61, 43.75], [-6.22, 0.76, 43.63], [-1.24, 2.74, 43.47], [-0.19, 1.73, 42.58], [-1.13, 0.73, 41.65], [-6.11, 2.66, 41.65], [-1.89, 0.08, 40.99], [-5.35, 3.32, 40.99], [-2.65, 5.9, 40.32], [-4.59, 3.97, 40.32], [-3.62, 4.93, 39.36], [-4.59, 5.9, 38.39], [-2.65, 3.97, 38.39], [-5.35, 0.08, 37.73], [-1.89, 3.32, 37.72], [-6.11, 0.74, 37.06], [-1.13, 2.66, 37.06], [-0.16, 1.7, 36.1], [-1.13, 0.73, 35.13], [-6.11, 2.66, 35.13], [-1.89, 0.08, 34.47], [-5.35, 3.32, 34.47], [-2.65, 5.9, 33.8], [-4.59, 3.97, 33.8], [-3.8, 5.11, 32.87], [-4.93, 6.24, 32.31], [-2.98, 4.37, 31.6], [-5.86, 0.25, 31.73], [-2.29, 3.59, 31.01], [-6.84, 0.73, 31.17], [-1.64, 2.82, 30.32], [-0.08, 2.12, 30.21], [-5.85, 3.26, 30.68], [-5.49, 4.22, 29.96], [-5.1, 5.12, 29.26]], "largest_force_eV_per_A": 0.117}, "notes_on_the_results": {"warnings": ["The slab of SiC₂N₄ carries a field, by which its levels are put 0.27 eV higher at the interface than in its middle. The values are less sure for that.", "SiC₂N₄'s bare levels, and so the dipole, are those of its partly filled plane, and may be far from a real surface's. So may the line-up, where the crystals hardly bond.", "The joined cell has rearranged, moving an atom of N in SiC₂N₄ by 2.3 Å, and another search could end elsewhere.", "Alone, the slab of SiC₂N₄ has rearranged, moving an atom of N by 3.1 Å. Its bare levels are that slab's, and the work is measured against it."]}, "run_times": ["structure search with the learned potential PET-MAD and D3 (106 atoms): 292 s on 16 vCPUs (AMD EPYC).", "r²SCAN+rVV10 potentials and edges of a bulk crystal in our DFT code, 2 runs (4 to 14 atoms): 4 to 5 s each on 16 vCPUs (AMD EPYC).", "HSE06 band edges of a bulk crystal in our DFT code, 2 runs (4 to 14 atoms): 6 to 7 s each on 16 vCPUs (AMD EPYC).", "r²SCAN+rVV10 relaxation of a slab in our DFT code, 3 runs (42 to 106 atoms): 79 to 337 s each on 16 vCPUs (AMD EPYC).", "r²SCAN+rVV10 single point of a slab in our DFT code, 3 runs (42 to 106 atoms): 10 to 130 s each on 16 vCPUs (AMD EPYC)."]}